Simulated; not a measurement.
{"film": "amorphous In–Ga–Zn oxide (In:Ga:Zn = 4:2:3)", "defect": "an oxygen vacancy", "series": "Oxygen vacancies in amorphous In–Ga–Zn oxide (In:Ga:Zn = 4:2:3), from site to site", "method": "Plane-wave PAW DFT in our DFT code, at the one k-point (¼, ¼, ¼) and at the film's own fixed lattice. r²SCAN found the structures, with the middle of a smooth cutoff at 330 eV in the searches and then at 540 eV. HSE06, DD-PBE0 and HISS are single points at those structures, at 510 eV. DD-PBE0 has 1/ε∞ = 0.267 of exact exchange, by the film's calculated ε∞, and HISS is a double range-separated hybrid. An even number of electrons was relaxed without spin, and then tested for a lower magnetic state in r²SCAN, but in the hybrids only at saddles with a narrow gap. \"HSE06, relaxed\" is no single point, but has each structure converged again in HSE06. At each charge DFT relaxed starting structures about the site, and for a full shell that stayed there a learned potential proposed more. The lowest form at the site was taken, which needn't be the lowest in the cell. Where hops were searched, it then settled, step by step, into any lower minimum that it reaches with its electrons kept, either over less than 0.2 eV or, if that minimum is no hop away, by a way no higher than its lowest hop. Values are for the settled form unless they say otherwise. A vacancy lies at that O site of the perfect film which is left over when all O are matched to those by the least movement, so it can move while trapped electrons stay on some of the same metals. An ionised one often settles at another site, and its main level then includes that move. Annealing, which wasn't done, would let an ionised one find lower sites and the glass close up further about it, and so raise its levels. A hop moves an O or H by over 1.5 Å to another site, or changes what an H is bonded to. It keeps any trapped electrons at every minimum and saddle on its way, and in r²SCAN has a barrier back of at least 0.15 eV. Its barrier is r²SCAN's highest saddle over the start, with no zero-point energy or correction for images. Where it has several, those within 0.1 eV of that one were tested too, and some lower ones, as where its prefactor is large. Its rate adds the waiting time over any of them that lengthens the wait by a quarter or more in some method. An untested one may still be the slowest. A rate is along that one way, and counts no time in any minimum but the start. A hop's end may fall further. A single hop may be undone, so these aren't the activation energies of diffusion. Climbing-image nudged elastic bands (NEBs) ran towards the likeliest neighbouring minima. A saddle was sought at each hump, and any that converged was relaxed down both sides, until saddles, or NEBs with no hump, joined the two ends, or a few rounds had run. The lowest hops found are given, with each sort of end in turn. Rates are from harmonic transition-state theory with quantum modes and no thermal expansion, times Skodje and Truhlar's tunnelling factor for a parabolic barrier. A prefactor is one saddle's rate divided by exp(−barrier/kT), so it includes the zero-point energy, which the barrier leaves out. Every method's rate has r²SCAN's prefactor, in which any other mode within 15 cm⁻¹ of zero counts as 15. The modes are the whole cell's, at the lower cutoff. Structures and charges are r²SCAN's. In, Ga and Zn count as bonded to O within 2.65, 2.35 and 2.5 Å, and to H within 2.45, 2.2 and 2.25. A bond to O is broken or made if it passes that by 0.15 Å on both sides. Coordinates are in Å from the O, the vacant site, the H or the middle of two H.", "film's_making": "The film is modelled by 6 cubic, periodic and stoichiometric cells of 168 atoms, with no surface and no hydrogen of their own. A learned potential cooled each from a melt, at 10 K/ps from 1,900 to 700 K, at no pressure. 2 more of this film's cells were dropped for beginning to crystallise. r²SCAN relaxed the cells to zero pressure, though a cube keeps a shear stress of about 1 GPa, and aged them: it put a vacancy (neutral, and +2) or a proton at each O, or a hydride beside each metal atom, relaxed, undid that and relaxed again, and kept any form that was over 0.04 eV lower with no O–O or metal–metal bond. A wider search can still find lower ones. A sputtered or ALD film isn't made so, and its structure may differ.", "known_errors": "At 34 sites r²SCAN's search was repeated with twice the effort and another seed. Of their 50 lowest barriers, 37 stayed within 0.05 eV. The rest moved by a median of 24%, and three several-fold, mostly as the defect began in another form. At the full cutoff and with opposite finite differences, 12 hops' r²SCAN prefactors moved by 0.08 of a decade (root mean square; 20%), but the harmonic approximation itself wasn't tested. Converged again in cells eight times as large, in r²SCAN at the lower cutoff, 61 barriers moved by 0.10 eV (root mean square; 12% of their mean), and most where the defect rearranges the film widely. Nine more had saddles whose filled level lay over r²SCAN's conduction edge or within 0.3 eV of it, and at least four of those ionised. Even with their electrons kept at the defect, the nine fell by 25% on average (17% in HSE06 at those structures), and two by over 75%. At the same structures, 31 r²SCAN barriers differed in VASP by 0.05 eV (root mean square; 6%). Against the RPA at the same structures, 36 barriers of defects with H were on average 12% lower in r²SCAN, and 7 to 8% in HSE06 and DD-PBE0, while HISS's scattered by 12%. For 24 of bare vacancies, the root mean square difference was 5% in HSE06 and DD-PBE0, 10% in r²SCAN and 14% in HISS. ", "lab_check": "We found no measured barrier or rate that is known to be this defect's, so these values are unchecked. Models of films' anneals and transistors' drift that were built on like calculations have missed their tests against measurements.", "cell": {"atoms": "In32 Ga16 Zn24 O96", "side_Å": 12.91, "film's_density_g/cm³": 6.04}, "site": "cell 5, site 151 (In2Zn), an O that was chosen at random, apart from its cell's others", "charges": [{"charge": "+2", "start": {"vacant_O_site_in_the_perfect_film,_which_isn't_the_chosen_one": {"its_metals_(and_how_many_O_each_has)": "Ga at 1.81 Å (4 O), Zn at 1.92 Å (4 O), Zn at 1.94 Å (5 O)", "Bader_charge_e": -1.28, "electron's_potential_energy_over_the_mean_at_O_eV": 0.52}}, "search": "21 relaxations at neighbouring places, 50 NEBs and 44 saddles", "hops": [{"hop": "the vacancy moves", "saddles_on_the_way": 1, "film's_change": {"furthest_move": "O by 1.91 Å", "move_over_0.5_Å": "2 O and 1 Zn", "bonds_broken": "1 In–O and 1 Zn–O", "bonds_made": "1 Zn–O"}, "saddle": {"its_unstable_mode_moves_most": "O", "moving_O's_metals": "Ga at 1.77 Å (4 O), Zn at 1.86 Å (4 O)", "atoms_within_3.5_Å_of_the_moving_O_xyz": "O 0.00 0.00 0.00; Ga -0.31 -1.22 -1.23; Zn -0.70 0.89 1.48; Zn 1.57 -1.42 1.67; O 0.29 -0.12 2.83; O 1.18 -2.14 -1.75; O -0.85 -0.48 -2.87; O -1.73 -2.41 -0.73; O -2.36 -0.06 2.01; O 2.39 0.58 -1.99; O 0.77 3.00 -1.05; O 0.73 -3.05 1.20; O -0.58 2.79 1.84; Zn 1.12 1.92 -2.64", "imaginary_wavenumber_cm⁻¹": 143}, "end": {"metals_about_the_emptied_site": "In3Zn"}, "end_over_the_start_eV": {"r²SCAN": 0.75, "HSE06": 0.77, "DD-PBE0": 0.78, "HISS": 0.85, "HSE06, relaxed": 0.76}, "barrier_eV": {"r²SCAN": 1.07, "HSE06": 1.08, "DD-PBE0": 1.09, "HISS": 1.14, "HSE06, relaxed": 1.07}, "barrier's_range_across_methods": {"eV": 0.06, "percent_of_their_mean": 6}, "zero-point_change_eV": -0.02, "rates": {"100 °C": {"prefactor_THz": 22.0, "log10_of_the_rate_per_second": {"r²SCAN": -1.1, "HSE06": -1.2, "DD-PBE0": -1.3, "HISS": -2.0, "HSE06, relaxed": -1.1}, "range_in_decades": 0.9}, "250 °C": {"prefactor_THz": 22.0, "log10_of_the_rate_per_second": {"r²SCAN": 3.0, "HSE06": 3.0, "DD-PBE0": 2.9, "HISS": 2.4, "HSE06, relaxed": 3.0}, "range_in_decades": 0.6}, "400 °C": {"prefactor_THz": 22.0, "log10_of_the_rate_per_second": {"r²SCAN": 5.3, "HSE06": 5.3, "DD-PBE0": 5.2, "HISS": 4.8, "HSE06, relaxed": 5.3}, "range_in_decades": 0.5}}}, {"hop": "the vacancy moves", "saddles_on_the_way": 2, "film's_change": {"furthest_move": "O by 2.43 Å", "move_over_0.5_Å": "3 O, 2 Ga and 1 In", "bonds_broken": "1 In–O, 1 Ga–O and 1 Zn–O", "bonds_made": "1 In–O, 1 Ga–O and 2 Zn–O"}, "saddle": {"its_unstable_mode_moves_most": "O", "moving_O's_metals": "Ga at 1.74 Å (4 O), Zn at 1.91 Å (5 O)", "atoms_within_3.5_Å_of_the_moving_O_xyz": "O 0.00 0.00 0.00; Ga -1.47 -0.02 -0.93; Zn 0.66 -0.69 1.65; Zn -1.77 1.71 1.51; O 2.34 -1.57 0.64; O -0.13 -2.50 1.51; O 1.49 1.58 -2.03; O -2.62 1.42 -0.33; O -0.72 0.78 2.83; O -2.66 -1.51 -0.64; In 1.02 -3.04 -0.14; O -1.79 0.37 -2.72", "imaginary_wavenumber_cm⁻¹": 121}, "end": {"metals_about_the_emptied_site": "InGa2"}, "end_over_the_start_eV": {"r²SCAN": 1.02, "HSE06": 1.07, "DD-PBE0": 1.07, "HISS": 1.14, "HSE06, relaxed": 1.07}, "barrier_eV": {"r²SCAN": 1.41, "HSE06": 1.47, "DD-PBE0": 1.48, "HISS": 1.57, "HSE06, relaxed": 1.47}, "barrier's_range_across_methods": {"eV": 0.16, "percent_of_their_mean": 11}, "zero-point_change_eV": -0.04, "rates": {"100 °C": {"prefactor_THz": 39.0, "log10_of_the_rate_per_second": {"r²SCAN": -5.5, "HSE06": -6.2, "DD-PBE0": -6.3, "HISS": -7.6, "HSE06, relaxed": -6.3}, "range_in_decades": 2.1}, "250 °C": {"prefactor_THz": 36.0, "log10_of_the_rate_per_second": {"r²SCAN": -0.1, "HSE06": -0.6, "DD-PBE0": -0.7, "HISS": -1.6, "HSE06, relaxed": -0.6}, "range_in_decades": 1.5}, "400 °C": {"prefactor_THz": 35.0, "log10_of_the_rate_per_second": {"r²SCAN": 3.0, "HSE06": 2.5, "DD-PBE0": 2.5, "HISS": 1.8, "HSE06, relaxed": 2.5}, "range_in_decades": 1.2}}}, {"hop": "the vacancy moves", "saddles_on_the_way": 1, "film's_change": {"furthest_move": "O by 3.37 Å", "move_over_0.5_Å": "6 O and 4 Zn", "bonds_broken": "2 In–O, 2 Ga–O and 3 Zn–O", "bonds_made": "3 In–O, 1 Ga–O and 4 Zn–O"}, "saddle": {"its_unstable_mode_moves_most": "O", "moving_O's_metals": "Ga at 1.96 Å (5 O), Zn at 2.00 Å (4 O), Zn at 2.01 Å (5 O)", "atoms_within_3.5_Å_of_the_moving_O_xyz": "O 0.00 0.00 0.00; Ga -0.84 -1.60 -0.77; Zn 0.46 0.64 -1.84; Zn -1.07 -0.17 1.70; O -2.44 -0.37 -0.29; In -1.71 2.03 -0.04; O -0.97 -0.90 -2.56; O -1.05 1.75 2.11; O 2.16 -0.27 -1.98; O 0.69 -2.67 -1.14; O -0.02 -1.30 2.90; O 0.77 2.53 -1.98; Zn 0.73 2.42 2.36", "imaginary_wavenumber_cm⁻¹": 82}, "end": {"metals_about_the_emptied_site": "GaZn3"}, "end_over_the_start_eV": {"r²SCAN": 0.8, "HSE06": 0.83, "DD-PBE0": 0.84, "HISS": 0.94, "HSE06, relaxed": 0.83}, "barrier_eV": {"r²SCAN": 2.0, "HSE06": 2.12, "DD-PBE0": 2.15, "HISS": 2.43, "HSE06, relaxed": 2.11}, "barrier's_range_across_methods": {"eV": 0.43, "percent_of_their_mean": 20}, "zero-point_change_eV": -0.1, "rates": {"100 °C": {"prefactor_THz": 1200.0, "log10_of_the_rate_per_second": {"r²SCAN": -11.9, "HSE06": -13.5, "DD-PBE0": -14.0, "HISS": -17.7, "HSE06, relaxed": -13.5}, "range_in_decades": 5.8}, "250 °C": {"prefactor_THz": 840.0, "log10_of_the_rate_per_second": {"r²SCAN": -4.3, "HSE06": -5.5, "DD-PBE0": -5.8, "HISS": -8.5, "HSE06, relaxed": -5.4}, "range_in_decades": 4.2}, "400 °C": {"prefactor_THz": 730.0, "log10_of_the_rate_per_second": {"r²SCAN": -0.1, "HSE06": -1.0, "DD-PBE0": -1.2, "HISS": -3.3, "HSE06, relaxed": -0.9}, "range_in_decades": 3.2}}}]}, {"charge": "0", "start": {"vacant_O_site_in_the_perfect_film": {"its_metals_(and_how_many_O_each_has)": "Zn at 1.96 Å (4 O), In at 2.02 Å (5 O), In at 2.08 Å (5 O)", "Bader_charge_e": -1.25, "electron's_potential_energy_over_the_mean_at_O_eV": 0.65}, "trapped_electrons": {"of_the_highest_filled_level": "In with 4 O has 22% (and gains 0.69 e), In with 4 O has 9% (and gains 0.30 e), Zn with 3 O has 5% (and gains 0.11 e)", "closest_of_those_metals": "In–In at 2.86 Å, against 3.10 in the perfect film"}}, "search": "13 relaxations at neighbouring places, 18 NEBs and 20 saddles", "ionising": "It can give electrons to the conduction band. In r²SCAN the lowest such way found has its top 0.24 eV over the start. That is only an upper bound, and has no rate, since the band lies well over its true edge at this k-point. That way is lower than any hop that was found at this charge, so in r²SCAN it would probably ionise first.", "hops": [{"hop": "the vacancy moves", "saddles_on_the_way": 1, "film's_change": {"furthest_move": "O by 2.36 Å", "move_over_0.5_Å": "1 O", "bonds_broken": "3 In–O and 1 Zn–O", "bonds_made": "2 In–O"}, "saddle": {"its_unstable_mode_moves_most": "O", "moving_O's_metals": "Zn at 1.92 Å (3 O), In at 2.01 Å (4 O), In at 2.07 Å (5 O)", "atoms_within_3.5_Å_of_the_moving_O_xyz": "O 0.00 0.00 0.00; Zn -0.33 1.87 0.28; In -0.55 -0.70 -1.80; In 1.68 -0.88 0.82; O 0.73 -2.68 0.20; O -0.27 1.88 2.23; Zn 2.20 1.98 -0.40; O -2.14 2.15 -0.28; O -1.30 0.98 -2.68; O 3.09 0.74 0.86; O 1.33 -0.72 2.95; O 2.84 -1.30 -1.16; O -2.29 -1.82 -1.89", "imaginary_wavenumber_cm⁻¹": 94}, "end": {"trapped_electrons": {"of_the_highest_filled_level": "Zn with 3 O has 15% (and gains 0.44 e), Zn with 3 O has 12% (and gains 0.32 e), In with 4 O has 9% (and gains 0.36 e)", "closest_of_those_metals": "Zn–Zn at 2.74 Å, against 3.26 in the perfect film"}, "metals_about_the_emptied_site": "In2Zn2"}, "end_over_the_start_eV": {"r²SCAN": 0.78, "HSE06": 0.77, "DD-PBE0": 0.77, "HISS": 0.81, "HSE06, relaxed": 0.76}, "barrier_eV": {"r²SCAN": 1.17, "HSE06": 1.32, "DD-PBE0": 1.38, "HISS": 1.52, "HSE06, relaxed": 1.31}, "barrier's_range_across_methods": {"eV": 0.35, "percent_of_their_mean": 26}, "zero-point_change_eV": -0.02, "rates": {"100 °C": {"prefactor_THz": 11.0, "log10_of_the_rate_per_second": {"DD-PBE0": -5.6, "HISS": -7.4}, "range_in_decades": 1.8}, "250 °C": {"prefactor_THz": 11.0, "log10_of_the_rate_per_second": {"DD-PBE0": -0.3, "HISS": -1.5}, "range_in_decades": 1.3}, "400 °C": {"prefactor_THz": 11.0, "log10_of_the_rate_per_second": {"DD-PBE0": 2.7, "HISS": 1.7}, "range_in_decades": 1.0}}, "notes": ["At the saddle, in r²SCAN, HSE06 and relaxed HSE06, the highest filled level lies over the conduction edge or within 0.3 eV of it, so in a larger cell the band may take its electrons."]}]}], "note_on_the_runs": "A run of rough relaxations has up to four, with the time of all and the steps of the longest.", "run_times": ["rough r²SCAN relaxations of a search, in our DFT code, 11 runs (167 atoms): 102 to 542 s each on 8 vCPUs (AMD EPYC).", "rough r²SCAN bands, with their saddles and descents, in our DFT code, 68 runs (167 atoms): 142 to 1,768 s each on 8 vCPUs (AMD EPYC).", "r²SCAN saddle search and single point, in our DFT code, 5 runs (167 atoms): 178 to 476 s each on 8 vCPUs (AMD EPYC, Intel Xeon).", "single points in HSE06, DD-PBE0, HISS, with the search for lower states, in our DFT code, 8 runs (167 atoms): 37 to 128 s each on one H200.", "HSE06 saddle search and single point, in our DFT code, 4 runs (167 atoms): 27 to 33 s each on one H200.", "r²SCAN relaxation and single point, in our DFT code, 4 runs (167 atoms): 206 to 254 s each on 8 vCPUs (AMD EPYC).", "HSE06 relaxation and single point, in our DFT code, 4 runs (167 atoms): 21 to 29 s each on one H200.", "the whole cell's rough r²SCAN force constants, by finite differences, in our DFT code, 6 runs (167 atoms): 158 to 181 s each on one H200."]}